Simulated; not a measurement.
{"formula": "La3AgAl3Si2", "space_group": "P-62m", "property": "orbital make-up of the electronic states", "method": {"name": "r²SCAN, with Löwdin's projections of the states", "program": "our DFT code", "known_error": "In our tests on 61 crystals, our DFT code and VASP agreed within 0.05 eV on a centre and 1 point on a share nine times in ten, but another choice of orbitals often changes a share by 10 to 60% of itself, and typically moves a centre by 0.1 eV, or by 0.3 for an early metal's d and 0.7 for a metal's p."}, "notes": ["Our DFT code projects the states on free atoms' orbitals, made orthogonal by Löwdin's method, and our own script averages over energy, so counts and shares are approximate.", "A shell's centre is the mean energy of the middle 80% of its filled states, over all its element's atoms, and its marks are the means around their 10% and 90% points. Its count includes its share of the bonds, so a formally empty shell has one too.", "Energies are from the Fermi level, and states are counted down to −12 eV, or −17 for La 5d, Al 3p and Si 3p. A shell may have gaps between its marks, so its centre is a mean and needn't be a level. Weight in a distant band can pull a mark far out, and the centre too.", "Densities of states are of both spins, and are converged to about 5%, except beside narrow peaks and in dips. Those at the Fermi level are averaged over about 0.1 eV, so beside a steep edge they take in its tail.", "The rest of the states lies in shells that aren't named, such as most elements' outer s, or in no orbital, as between the atoms. Most metals' empty p shells aren't projected on, so their neighbours' counts and shares take in part of that weight.", "The d shell of La is wide enough to take in part of the neighbours' states, so its weight in the filled states and at the Fermi level can be too high.", "The f shell of La is empty in the free atom, so its count is mixed in from other states, and its weight in the filled states and at the Fermi level depends much on the projection."], "structure": {"cell": {"a": 7.274, "c": 4.49}, "sites": [["La", "3f", 0.4169, 0, 0], ["Ag", "1a", 0, 0, 0], ["Al", "3g", 0.7666, 0, 0.5], ["Si", "2d", "1/3", "2/3", 0.5]], "relaxed_in": "r²SCAN", "starting_structure": "a guess, made by putting other elements into a known structure and scaling its cell"}, "values": {"filled_shells": {"La 5d": {"electrons_per_atom": 2.3, "centre_eV": -2.33, "lower_mark_eV": -6.8, "upper_mark_eV": -0.3}, "La 4f": {"electrons_per_atom": 0.2, "centre_eV": -1.7, "lower_mark_eV": -5.1, "upper_mark_eV": -0.2}, "Ag 4d": {"electrons_per_atom": 9.6, "centre_eV": -5.75, "lower_mark_eV": -6.2, "upper_mark_eV": -4.9}, "Al 3p": {"electrons_per_atom": 2.1, "centre_eV": -2.87, "lower_mark_eV": -7.2, "upper_mark_eV": -0.6}, "Si 3p": {"electrons_per_atom": 2.8, "centre_eV": -2.38, "lower_mark_eV": -4.9, "upper_mark_eV": -1.0}}, "states_at_the_fermi_level_per_eV_per_atom": 0.47, "mean_states_per_eV_per_atom_in_ranges_from_the_fermi_level": {"−1.5 to 0 eV": 0.52, "−0.3 to 0 eV": 0.5, "0 to 0.3 eV": 0.35, "0 to 1.5 eV": 0.6}, "shares_at_the_fermi_level_percent": {"La 5d": 45, "Al 3p": 22, "Si 3p": 14, "La 4f": 6, "Ag 4d": 3, "the rest": 11}, "states_at_the_fermi_level_per_eV_per_atom_of_its_element": {"La 5d": 0.63, "La 4f": 0.078, "Ag 4d": 0.13, "Al 3p": 0.3, "Si 3p": 0.3}}, "ground_state": {"method": "r²SCAN", "program": "our DFT code", "energy_above_hull_meV_per_atom": 82, "magnetic_order": "none"}, "notes_on_the_results": {"notes": ["Within 1.5 eV of the Fermi level the density of states, per eV and atom and averaged over about 0.1 eV, is highest (1.19) at +1.10 eV. Within 1.5 eV of the Fermi level it is lowest (0.18) at −0.70 eV."]}, "run_times": {"this_property": ["Our DFT code, r²SCAN single point with density of states (9 atoms, 288 k-points, 1,815-point k-mesh for the density of states): 19 s on 16 vCPUs (AMD EPYC)."]}}